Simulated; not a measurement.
{"material": "amorphous Al₆₉Si₂₀Y₁₁ oxide", "family": "silicate, aluminate and oxynitride glasses", "design": {"Al": 69, "Mg": 0, "Sr": 0, "La": 0, "Y": 11, "Sc": 0, "Ta": 0, "Ti": 0, "nitrogen": 0}, "nominal_atomic_percent": {"Al": 26.54, "Si": 7.69, "Y": 4.23, "O": 61.54}, "method": "One small cell of this glass, which a learned potential quenched from the melt. r²SCAN in the DFT code relaxed the atoms without spin, in a cell whose volume the potential had set, and HSE06 was run on the result. A gap lies between a cell's highest filled and lowest empty levels at Γ, so tail and defect states count. The formation energy is from the elements' crystals and O₂ and N₂ molecules, with no correction. The quench is many orders of magnitude faster than any real melt's, and the glass has no hydrogen or pores, so a deposited film may be denser or lighter. This composition may crystallise or unmix when it is really melted.", "check_against_measurements": "None of these values has been checked against measurements.", "atoms_in_the_cell": {"Al": 20, "O": 48, "Si": 6, "Y": 4}, "shows_crystalline_order": false, "formation_energy_ev_per_atom": -3.177, "r2scan_gap_ev": 4.389, "hse06_gap_ev": 5.468, "relaxation": {"converged": true, "steps": 7, "energy_change_ev": -0.065, "largest_force_left_ev_per_angstrom": 0.039}, "structure_from_the_learned_potential": {"cubic_cell_side_angstrom": 9.903, "positions_angstrom": {"Al": [[7.338, 0.827, 5.249], [2.591, 0.293, 1.618], [7.733, 5.331, 8.643], [8.397, 4.931, 1.33], [8.34, 5.756, 6.011], [9.321, 2.512, 9.639], [3.702, 7.918, 6.212], [0.198, 7.254, 8.07], [2.613, 7.438, 3.362], [6.753, 1.006, 8.694], [5.273, 3.161, 4.59], [4.7, 5.847, 9.408], [7.425, 7.624, 1.583], [6.589, 2.972, 6.928], [7.705, 2.174, 1.723], [5.346, 5.682, 6.457], [2.947, 0.579, 4.407], [1.204, 2.383, 2.455], [6.684, 7.37, 4.628], [3.219, 2.426, 6.415]], "O": [[1.919, 1.18, 5.898], [4.039, 6.707, 2.875], [2.155, 3.84, 6.486], [4.073, 0.054, 2.906], [4.076, 1.886, 4.912], [8.995, 8.414, 1.955], [6.358, 1.41, 2.518], [0.965, 0.107, 0.545], [5.891, 9.453, 8.853], [0.438, 7.571, 9.742], [5.328, 7.537, 5.784], [6.718, 5.64, 5.361], [2.569, 2.185, 1.341], [9.521, 4.804, 5.129], [2.78, 8.617, 4.82], [7.619, 6.297, 0.424], [6.552, 6.598, 2.888], [5.932, 2.582, 8.598], [6.208, 8.854, 1.652], [9.575, 2.359, 1.568], [4.934, 4.374, 3.495], [0.253, 2.066, 8.191], [1.19, 5.91, 7.707], [7.932, 4.115, 7.152], [8.838, 4.225, 9.631], [3.294, 1.923, 8.061], [3.553, 8.925, 7.628], [9.615, 5.45, 2.433], [4.276, 7.459, 9.644], [8.559, 6.534, 7.631], [1.829, 8.365, 2.089], [3.566, 0.077, 0.115], [5.958, 5.651, 8.178], [3.386, 4.771, 8.766], [1.241, 3.648, 3.654], [5.01, 3.821, 6.3], [7.241, 1.128, 7.011], [3.531, 6.144, 6.586], [7.892, 1.456, 0.053], [9.057, 0.829, 4.999], [1.408, 6.436, 4.12], [6.455, 9.408, 4.27], [4.978, 5.033, 1.013], [0.589, 8.669, 7.107], [7.286, 3.806, 1.972], [1.646, 0.815, 3.214], [6.801, 2.499, 5.068], [8.413, 7.467, 5.083]], "Si": [[5.731, 9.86, 2.788], [0.508, 5.113, 3.78], [2.503, 5.128, 7.412], [0.474, 8.538, 1.102], [4.405, 8.935, 9.078], [5.165, 5.623, 2.543]], "Y": [[0.081, 2.699, 6.051], [1.715, 0.371, 8.255], [4.081, 2.826, 9.807], [0.19, 8.84, 4.983]]}}, "structure_relaxed_by_dft": {"cubic_cell_side_angstrom": 9.903, "positions_angstrom": {"Al": [[7.338, 0.822, 5.261], [2.552, 0.286, 1.6], [7.748, 5.318, 8.645], [8.405, 4.91, 1.333], [8.344, 5.731, 6.012], [9.334, 2.503, 9.65], [3.709, 7.923, 6.203], [0.188, 7.255, 8.066], [2.604, 7.439, 3.354], [6.76, 1.02, 8.701], [5.296, 3.161, 4.574], [4.708, 5.858, 9.402], [7.422, 7.603, 1.595], [6.59, 2.959, 6.934], [7.695, 2.179, 1.728], [5.352, 5.673, 6.458], [2.936, 0.595, 4.406], [1.206, 2.388, 2.45], [6.698, 7.35, 4.636], [3.251, 2.453, 6.413]], "O": [[1.93, 1.199, 5.906], [4.047, 6.736, 2.882], [2.165, 3.849, 6.496], [4.065, 0.061, 2.899], [4.087, 1.884, 4.904], [8.977, 8.414, 1.96], [6.341, 1.4, 2.502], [0.929, 0.112, 0.553], [5.879, 9.478, 8.86], [0.413, 7.582, 9.735], [5.337, 7.526, 5.782], [6.725, 5.63, 5.363], [2.55, 2.172, 1.319], [9.538, 4.793, 5.131], [2.77, 8.626, 4.817], [7.626, 6.285, 0.431], [6.566, 6.576, 2.903], [5.945, 2.598, 8.617], [6.193, 8.825, 1.66], [9.569, 2.405, 1.584], [4.894, 4.385, 3.502], [0.258, 2.059, 8.195], [1.196, 5.916, 7.709], [7.949, 4.099, 7.137], [8.83, 4.213, 9.631], [3.308, 1.936, 8.061], [3.561, 8.943, 7.606], [9.61, 5.445, 2.438], [4.266, 7.463, 9.613], [8.554, 6.528, 7.62], [1.803, 8.363, 2.086], [3.522, 0.057, 0.088], [5.968, 5.629, 8.18], [3.394, 4.763, 8.771], [1.256, 3.65, 3.649], [5.01, 3.8, 6.302], [7.242, 1.144, 7.019], [3.551, 6.149, 6.612], [7.905, 1.452, 0.063], [9.062, 0.834, 5.013], [1.403, 6.437, 4.121], [6.46, 9.411, 4.267], [4.977, 5.064, 1.016], [0.594, 8.66, 7.084], [7.281, 3.806, 1.984], [1.631, 0.815, 3.218], [6.817, 2.498, 5.065], [8.429, 7.455, 5.074]], "Si": [[5.724, 9.842, 2.79], [0.513, 5.108, 3.778], [2.512, 5.137, 7.422], [0.447, 8.54, 1.099], [4.398, 8.942, 9.062], [5.166, 5.629, 2.547]], "Y": [[0.089, 2.714, 6.077], [1.728, 0.375, 8.25], [4.084, 2.842, 9.806], [0.194, 8.84, 4.967]]}}, "run_times": ["a learned potential's quench at 7 K/ps in LAMMPS, 4 melts to a run, 4 runs (403 atoms): 3,285 to 4,091 s each on 4 vCPUs (AMD EPYC).", "a learned potential's quench of 6 small cells in LAMMPS (78 atoms): 260 s on 4 vCPUs (AMD EPYC).", "r²SCAN relaxation, 6 runs (78 atoms): 17 to 35 s each on 16 vCPUs (AMD EPYC, Intel Xeon).", "r²SCAN single point, 6 runs (78 atoms): 5 to 8 s each on 16 vCPUs (AMD EPYC, Intel Xeon).", "HSE06 single point, 6 runs (78 atoms): 9 to 49 s each on 16 vCPUs (AMD EPYC, Intel Xeon)."]}